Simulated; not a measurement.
{"formula": "CmVS3", "space_group": "Pnma", "property": "magnetic ground state among collinear orders", "method": {"name": "r²SCAN", "program": "dft", "known_error": "On compounds of Ce, Yb and the actinides in our tests, it told rightly whether a magnet has a net moment or is an antiferromagnet in 29 of 41, and gave moments to 30 of 43 that have no magnetic order."}, "notes": ["The moments are spins alone, and a site's is that within a sphere whose radius is about 0.4 of its atom's shortest bond.", "A label such as S3 counts that element's sites, in the structure's order.", "The values with spin–orbit coupling rest on a further run, with no atom moved and the spins started along c. All the others leave it out.", "Nearly all the compounds of Cm from which the hull is built are copies of like elements' compounds, so a missing competing phase is likelier than usual."], "caution": "Some of these results are doubtful; see the notes after them.", "values": {"magnetic_order": "ferrimagnetic", "kind_of_order_is_decided_in_this_method": true, "net_moment_μB_per_formula_unit": 5.0, "magnetisation_T": 0.62, "site_moments_μB": {"Cm": 6.73, "V": -1.64, "S3": 0.06}, "with_spin_orbit": {"sizes_of_spin_moments_μB": {"Cm": 6.57, "V": 1.64}, "net_spin_moment_μB_per_formula_unit": 4.83}, "without_it_on_the_same_k_points": {"sizes_of_spin_moments_μB": {"Cm": 6.73, "V": 1.64}, "net_spin_moment_μB_per_formula_unit": 5.0}, "list_of_orders": [{"order": "the ground state's order (spins opposed in all of the Cm–V pairs at 3.51 Å, all at 4.21 Å, all at 5.14 Å, all at 5.20 Å and none of the Cm–Cm pairs at 5.79 Å)", "energy_meV_per_magnetic_atom": -8.9}, {"order": "spins opposed in 3/4 of the Cm–V pairs at 3.51 Å, 3/4 at 4.21 Å, 3/4 at 5.14 Å, 3/4 at 5.20 Å and half of the Cm–Cm pairs at 5.79 Å", "energy_meV_per_magnetic_atom": -7.0}, {"order": "spins opposed in all of the Cm–V pairs at 3.51 Å, half at 4.21 Å, all at 5.14 Å, none at 5.20 Å and all of the Cm–Cm pairs at 5.79 Å", "energy_meV_per_magnetic_atom": -6.8}, {"order": "parallel spins", "energy_meV_per_magnetic_atom": 0}]}, "structure": {"cell": {"a": 7.7, "b": 3.759, "c": 13.029}, "sites": [["Cm", "4c", 0.0816, 0.25, 0.1688], ["V", "4c", 0.3582, 0.25, 0.9547], ["S", "4c", 0.1997, 0.25, 0.7907], ["S", "4c", 0.3357, 0.25, 0.5071], ["S", "4c", 0.4774, 0.25, 0.1154]], "relaxed_in": "r²SCAN", "starting_structure": "a guess, made by putting other elements into another crystal's structure, with its cell estimated from like compounds, by learned potentials and a fit to DFT's volumes"}, "ground_state": {"method": "r²SCAN", "program": "dft", "energy_above_hull_meV_per_atom": 17}, "notes_on_the_results": {"notes": ["By their coarse meshes of k-points, the list's energies can be several meV off.", "Spins are parallel out to 3.11 Å, and opposed in all of the Cm–V pairs at 3.51 Å and in none of the Cm–Cm pairs at 3.76 Å. The pairs that S bridges at over 140° are Cm–S–V at 5.14 Å (145°) and 5.20 Å (172°), all opposed; and Cm–S–Cm at 5.78 Å (157°), all parallel.", "This is the lowest state found from 54 collinear starts. The list's distances and energies, per Cm or V atom, are from rougher runs with fewer k-points, on the structure relaxed from parallel spins. With the two compared states relaxed and with the full k-points, this state lies 9.6 meV per Cm or V atom below parallel spins. The list leaves out further states, from −6.7 up.", "Without a U, the gap in r²SCAN of a compound with moments on an open d shell can be several times too narrow."]}}